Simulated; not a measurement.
{"material": "Fdd2 Sr₃P₄(110) on Fm-3m MgS(100)", "family": "junctions of semiconductors and insulators", "design": {"substrate": "MgS", "film": "Sr3P4", "fit": 1}, "method": "One abrupt interface between two stoichiometric slabs in vacuum, at 0 K, with the film strained to the substrate. Each crystal was relaxed beforehand in r²SCAN+rVV10 in VASP. The learned potential PET-MAD ranked its faces and endings, and with D3 chose the arrangement, and but for a ferromagnet set the film's thinning and inner displacements and each slab's far face, which DFT holds as they are. r²SCAN+rVV10 in our DFT code (PAW, 480 eV, dipole correction) relaxed up to 6 Å on each side of the interface, and the same atoms of each slab alone, for up to three pairs of endings. The values are those of the pair with the highest work of separation less what its two cuts cost in the potential. Band edges are those of the unstrained bulk crystals in HSE06, plus any spin–orbit shift from r²SCAN in VASP, lined up by the atoms' potentials in each slab's middle, and followed to the interface along any field there.", "check_against_measurements": {"summary": "The valence offsets were compared with published measurements on 103 pairs, whatever face was measured, and the conduction offsets on 40, many of them derived from measured gaps. They were 0.91 and 0.93 eV off (root mean square). Half of the valence offsets were within 0.38 eV, but 19 missed by over 1 eV, and the worst by 3.9 eV. Sorted afterwards, those with a face that is said to be made neutral by a partly filled plane, or with a warning of a field, did no better than predicting no change, and those with a gap of over 6 eV were about 1.2 eV off. The work and the dipole are unchecked. About a fifth of the library was added after this comparison: most of its magnets, ordered alloys and semimetals, every crystal of over 24 atoms, and those with Pr, Nd or a noble gas.", "properties": {"valence offset": {"bar": "missed, with a mean error in a change of 0.92 eV, against a bar of 0.35 and 1.76 for predicting no change", "least_change_taken_as_resolved": "0.95 eV"}, "conduction offset": {"bar": "missed, with a mean error in a change of 0.70 eV, against a bar of 0.35 and 1.42 for predicting no change", "least_change_taken_as_resolved": "0.95 eV"}}}, "known_limit": "Our DFT code often warns that a k-mesh, which is shifted off Γ, lacks the crystal's symmetry. For 107 bulk crystals with that warning, the HSE06 gaps were within 0.1 eV of VASP's. Its effect on the slabs is untested.", "warnings": ["Nothing tests whether the two crystals would react, or whether this interface could be grown. Other faces, endings or oxygen contents can give very different values."], "substrate": {"formula": "MgS", "space_group": "Fm-3m", "lattice_lengths_A": [5.18, 5.18, 5.18], "face": "(100)", "cells_in_the_ending": 1, "outer_planes_before_relaxing": "MgS, MgS at 2.6 Å", "hse06_gap_eV": 3.83, "spin_orbit_coupling_included": false, "bare_ionisation_energy_eV": 5.99, "bare_electron_affinity_eV": 2.15}, "film": {"formula": "Sr3P4", "space_group": "Fdd2", "lattice_lengths_A": [14.271, 17.356, 5.837], "face": "(110)", "cells_in_the_ending": 1, "outer_planes_before_relaxing": "P, Sr₂ at 0.7 Å, P₃ at 1.7 Å, Sr₂ at 2.6 Å", "hse06_gap_eV": 1.5, "spin_orbit_coupling_included": true, "bare_ionisation_energy_eV": 4.0, "bare_electron_affinity_eV": 2.5}, "fit": "2 cells of Sr₃P₄(110) on 10 of MgS(100), with [001] along [01-2], in 134.2 Å² and 252 atoms; the film is strained by +3.1% and −0.8% in the plane and −0.4% along its normal", "values": {"valence_offset_eV": 1.91, "conduction_offset_eV": -0.43, "work_of_separation_J_per_m2": 0.45, "shortest_distance_across_A": 2.61, "interface_dipole_eV": -0.08, "alignment": "straddling (type I), with the lower conduction edge in Sr₃P₄ and the higher valence edge in Sr₃P₄"}, "standard_errors": {}, "definitions": {"valence_offset_eV": "The film's valence edge less the substrate's.", "conduction_offset_eV": "The film's conduction edge less the substrate's.", "work_of_separation_J_per_m2": "The energy to part the interface into two relaxed slabs, with the film still strained.", "shortest_distance_across_A": "The shortest distance between an atom of the substrate and one of the film.", "interface_dipole_eV": "How far joining raises the film's levels against the substrate's, from where a common vacuum level puts them."}, "search": ["the learned potential PET-MAD, with D3's dispersion, relaxed 32 placings, and has a work of separation of 0.55 J/m² for this one", "MgS ends, before relaxing and in one cell of its face, in MgS, MgS at 2.6 Å", "Sr₃P₄ ends, before relaxing and in one cell of its face, in P, Sr₂ at 0.7 Å, P₃ at 1.7 Å, Sr₂ at 2.6 Å"], "other_endings": [], "bonding": "shortest distance across 2.61 Å (P–Mg, the film's atom first); contacts within 1.17 times their covalent radii and 0.7 Å of both atoms' shortest: P–Mg 1.5 per nm² at 2.61–2.69 Å, Sr–S 3.0 per nm² at 3.11–3.35 Å, Sr–Mg 2.2 per nm² at 3.59–3.74 Å", "structure": {"cell_A": [[3.663, 10.989, 0.0], [-10.989, 3.663, 0.0], [0.0, 0.0, 53.76]], "symbols": "Mg S Mg S Mg S Mg S Mg S Mg S Mg S Mg S Mg S Mg S Mg S Mg S Mg S Mg S Mg S Mg S Mg S Mg S Mg S Mg S Mg S Mg S Mg S Mg S Mg S Mg S Mg S Mg S Mg S Mg S Mg S Mg S Mg S Mg S Mg S Mg S Mg S Mg S Mg S Mg S Mg S Mg S Mg S Mg S Mg S Mg S Mg S Mg S Mg S Mg S Mg S Mg S Mg S Mg S Mg S Mg S Mg S Mg S Mg S Mg S Mg S Mg S Mg S Mg S Mg S Mg S Mg S Mg S Mg S Mg S P Sr Sr P P P Sr Sr P P P Sr Sr P P Sr Sr P P P Sr Sr P P P Sr Sr P P Sr Sr P P P Sr Sr P P P Sr Sr P P Sr Sr P P P Sr Sr P P P Sr Sr P P Sr Sr P P P Sr Sr P P P Sr Sr P P Sr Sr P P P Sr Sr P P P Sr Sr P P Sr Sr P P P Sr Sr P P P Sr Sr P P Sr Sr P P P Sr Sr P P P Sr Sr P", "substrate_atoms": 140, "positions_from_the_learned_potential_A": [[-3.67, 7.32, 7.33], [-5.5, 5.49, 7.15], [-5.49, 5.49, 9.76], [-7.33, 7.32, 9.84], [-7.33, 3.66, 12.4], [-5.49, 5.49, 12.4], [-5.49, 5.49, 14.99], [-3.66, 3.66, 14.99], [-7.33, 3.66, 17.58], [-5.49, 5.49, 17.58], [-5.49, 5.48, 20.19], [-7.33, 3.67, 20.27], [-7.31, 3.69, 22.79], [-5.42, 5.54, 22.96], [-3.67, 10.99, 7.33], [-5.5, 9.15, 7.15], [-5.49, 9.16, 9.76], [-7.33, 10.99, 9.84], [-7.33, 7.33, 12.4], [-5.49, 9.16, 12.4], [-5.49, 9.16, 14.99], [-3.66, 7.33, 14.99], [-7.33, 7.33, 17.58], [-5.49, 9.16, 17.58], [-5.49, 9.16, 20.14], [-7.34, 7.32, 20.2], [-7.29, 7.32, 22.67], [-5.5, 9.15, 22.85], [-7.33, 3.66, 7.33], [-5.5, 12.82, 7.15], [-5.49, 12.82, 9.76], [-7.33, 14.65, 9.84], [-7.33, 10.99, 12.4], [-5.49, 12.82, 12.4], [-5.49, 12.82, 14.99], [-3.66, 10.99, 14.99], [-7.33, 10.99, 17.58], [-5.49, 12.82, 17.58], [-5.48, 12.84, 20.18], [-7.31, 10.95, 20.11], [-7.27, 10.88, 22.51], [-5.55, 12.82, 23.04], [-0.0, 7.32, 7.33], [-1.83, 5.49, 7.15], [-1.83, 5.49, 9.76], [-3.66, 7.32, 9.84], [-3.66, 3.66, 12.4], [-1.83, 5.49, 12.4], [-1.83, 5.49, 14.99], [-0.0, 3.66, 14.99], [-3.66, 3.66, 17.58], [-1.83, 5.49, 17.58], [-1.84, 5.52, 20.16], [-3.69, 3.66, 20.2], [-3.63, 3.63, 22.7], [-1.95, 5.67, 22.73], [-0.0, 10.99, 7.33], [-1.83, 9.15, 7.15], [-1.83, 9.16, 9.76], [-3.66, 10.99, 9.84], [-3.66, 7.33, 12.4], [-1.83, 9.16, 12.4], [-1.83, 9.16, 14.99], [-0.0, 7.33, 14.99], [-3.66, 7.33, 17.58], [-1.83, 9.16, 17.58], [-1.8, 9.18, 20.18], [-3.7, 7.35, 20.06], [-3.69, 7.46, 22.45], [-1.87, 9.15, 22.76], [-3.67, 3.66, 7.33], [-1.83, 12.82, 7.15], [-1.83, 12.82, 9.76], [-7.33, 3.66, 9.84], [-3.66, 10.99, 12.4], [-5.49, 1.83, 12.4], [-1.83, 12.82, 14.99], [-0.0, 10.99, 14.99], [-3.66, 10.99, 17.58], [-1.83, 12.82, 17.58], [-1.82, 12.8, 20.2], [-3.68, 11.03, 20.2], [-3.7, 10.97, 22.69], [-1.87, 12.81, 23.0], [-7.33, 7.32, 7.33], [-9.16, 5.49, 7.15], [-9.16, 5.49, 9.76], [-0.0, 3.66, 9.84], [0.0, 0.0, 12.4], [-9.16, 5.49, 12.4], [-9.16, 5.49, 14.99], [-7.33, 3.66, 14.99], [0.0, 0.0, 17.58], [-9.16, 5.49, 17.58], [-9.16, 5.52, 20.18], [-10.94, 3.67, 20.15], [-10.97, 3.71, 22.6], [-9.13, 5.51, 23.05], [-7.33, 10.99, 7.33], [1.83, 5.49, 7.15], [-9.16, 9.16, 9.76], [-0.0, 7.32, 9.84], [0.0, 3.66, 12.4], [-9.16, 9.16, 12.4], [1.83, 5.49, 14.99], [-7.33, 7.33, 14.99], [0.0, 3.66, 17.58], [1.83, 5.49, 17.58], [1.8, 5.47, 20.15], [0.01, 3.68, 20.27], [-0.2, 3.8, 22.88], [-9.13, 9.14, 23.15], [3.66, 10.99, 7.33], [1.83, 9.15, 7.15], [1.83, 9.16, 9.76], [-0.0, 10.99, 9.84], [0.0, 7.33, 12.4], [1.83, 9.16, 12.4], [1.83, 9.16, 14.99], [-7.33, 10.99, 14.99], [0.0, 7.33, 17.58], [1.83, 9.16, 17.58], [1.84, 9.15, 20.14], [0.03, 7.31, 20.19], [0.0, 7.36, 22.7], [2.0, 9.04, 22.7], [-0.0, 3.66, 7.33], [-1.83, 1.83, 7.15], [-1.83, 1.83, 9.76], [-3.66, 3.66, 9.84], [0.0, 10.99, 12.4], [-1.83, 1.83, 12.4], [-1.83, 1.83, 14.99], [3.66, 10.99, 14.99], [0.0, 10.99, 17.58], [-1.83, 1.83, 17.58], [-1.84, 1.83, 20.2], [0.01, 10.98, 20.23], [0.09, 10.91, 22.86], [-1.83, 1.79, 22.77], [-5.24, 2.51, 46.61], [-7.99, 3.27, 45.79], [-2.33, 2.78, 45.84], [-3.27, 9.42, 44.94], [1.49, 10.84, 45.05], [-0.02, 0.53, 45.09], [-1.65, 11.84, 44.12], [-7.8, 12.33, 43.9], [-9.69, 3.79, 43.23], [-4.87, 12.83, 43.27], [-1.96, 8.84, 43.13], [-6.66, 4.26, 42.24], [-1.66, 1.08, 42.24], [-4.51, 2.06, 41.45], [1.85, 9.14, 41.18], [-1.08, 10.04, 40.46], [-6.11, 13.25, 40.42], [1.98, 10.58, 39.49], [-6.09, 10.25, 39.49], [-4.0, 11.05, 39.48], [1.79, 7.58, 38.61], [-6.0, 2.56, 38.6], [-2.56, 10.57, 37.72], [-1.34, 8.68, 37.7], [3.35, 10.12, 37.7], [0.45, 11.05, 36.78], [-5.47, 11.53, 36.74], [2.63, 8.85, 36.02], [-7.46, 3.08, 35.69], [-10.39, 3.99, 34.97], [-4.42, 3.53, 34.93], [-5.49, 10.02, 34.0], [-0.74, 11.52, 34.0], [-2.31, 1.33, 33.99], [-3.85, 12.52, 33.12], [1.18, 9.32, 33.11], [-0.87, 0.85, 32.23], [-6.98, 13.61, 32.21], [-4.12, 9.55, 32.21], [-8.85, 4.99, 31.29], [-3.78, 1.81, 31.25], [-6.68, 2.81, 30.55], [-0.36, 9.79, 30.32], [-3.23, 10.77, 29.47], [2.69, 10.21, 29.45], [-0.18, 11.28, 28.69], [-8.25, 10.86, 28.34], [-6.19, 11.75, 28.45], [-0.6, 8.38, 27.6], [-8.09, 3.24, 27.79], [-4.81, 11.32, 26.67], [-3.49, 9.52, 26.67], [1.18, 10.96, 26.88], [-1.74, 11.93, 25.89], [-7.93, 12.35, 25.68], [0.3, 9.85, 25.27], [-3.41, 8.01, 46.61], [-6.16, 8.76, 45.79], [-0.5, 8.28, 45.84], [-5.1, 3.93, 44.94], [-0.34, 5.34, 45.05], [1.81, 6.03, 45.09], [-3.49, 6.34, 44.12], [-9.63, 6.83, 43.9], [-7.86, 9.29, 43.23], [-6.71, 7.34, 43.27], [-3.79, 3.35, 43.13], [-4.83, 9.75, 42.24], [0.17, 6.57, 42.24], [-2.68, 7.55, 41.45], [0.02, 3.65, 41.18], [-2.91, 4.55, 40.46], [-7.94, 7.76, 40.42], [0.15, 5.09, 39.49], [-7.92, 4.75, 39.49], [-5.83, 5.55, 39.48], [-0.04, 2.09, 38.61], [-4.17, 8.05, 38.6], [-4.39, 5.07, 37.72], [-3.17, 3.18, 37.7], [1.52, 4.62, 37.7], [-1.38, 5.56, 36.78], [-7.3, 6.04, 36.74], [0.8, 3.35, 36.02], [-5.62, 8.58, 35.69], [-8.56, 9.48, 34.97], [-2.59, 9.03, 34.93], [-7.32, 4.53, 34.0], [-2.57, 6.02, 34.0], [-0.48, 6.82, 33.99], [-5.68, 7.02, 33.12], [-0.65, 3.83, 33.11], [0.96, 6.34, 32.23], [-8.81, 8.12, 32.21], [-5.95, 4.06, 32.21], [-7.02, 10.49, 31.29], [-1.95, 7.31, 31.25], [-4.86, 8.31, 30.54], [-2.14, 4.4, 30.31], [-5.02, 5.27, 29.49], [0.92, 4.82, 29.42], [-1.98, 5.76, 28.53], [-10.04, 5.42, 28.45], [-7.93, 6.27, 28.52], [-2.16, 2.76, 27.82], [-6.15, 8.73, 27.72], [-6.6, 5.77, 26.72], [-5.36, 3.91, 26.8], [-0.59, 5.39, 26.72], [-3.48, 5.97, 25.63], [-9.44, 6.79, 25.79], [-1.28, 3.8, 25.34]], "relaxed_positions_A": [[-3.67, 7.32, 7.33], [-5.5, 5.49, 7.15], [-5.49, 5.49, 9.76], [-7.33, 7.32, 9.84], [-7.33, 3.66, 12.4], [-5.49, 5.49, 12.4], [-5.49, 5.49, 14.99], [-3.66, 3.66, 14.99], [-7.33, 3.66, 17.58], [-5.49, 5.49, 17.58], [-5.46, 5.48, 20.24], [-7.31, 3.69, 20.26], [-7.27, 3.69, 22.81], [-5.4, 5.55, 22.94], [-3.67, 10.99, 7.33], [-5.5, 9.15, 7.15], [-5.49, 9.16, 9.76], [-7.33, 10.99, 9.84], [-7.33, 7.33, 12.4], [-5.49, 9.16, 12.4], [-5.49, 9.16, 14.99], [-3.66, 7.33, 14.99], [-7.33, 7.33, 17.58], [-5.49, 9.16, 17.58], [-5.49, 9.16, 20.17], [-7.34, 7.31, 20.2], [-7.28, 7.31, 22.7], [-5.5, 9.15, 22.8], [-7.33, 3.66, 7.33], [-5.5, 12.82, 7.15], [-5.49, 12.82, 9.76], [-7.33, 14.65, 9.84], [-7.33, 10.99, 12.4], [-5.49, 12.82, 12.4], [-5.49, 12.82, 14.99], [-3.66, 10.99, 14.99], [-7.33, 10.99, 17.58], [-5.49, 12.82, 17.58], [-5.46, 12.84, 20.23], [-7.3, 10.95, 20.1], [-7.25, 10.9, 22.53], [-5.5, 12.83, 22.93], [-0.0, 7.32, 7.33], [-1.83, 5.49, 7.15], [-1.83, 5.49, 9.76], [-3.66, 7.32, 9.84], [-3.66, 3.66, 12.4], [-1.83, 5.49, 12.4], [-1.83, 5.49, 14.99], [0.0, 3.66, 14.99], [-3.66, 3.66, 17.58], [-1.83, 5.49, 17.58], [-1.83, 5.52, 20.18], [-3.67, 3.66, 20.22], [-3.54, 3.64, 22.83], [-1.9, 5.7, 22.69], [-0.0, 10.99, 7.33], [-1.83, 9.15, 7.15], [-1.83, 9.16, 9.76], [-3.66, 10.99, 9.84], [-3.66, 7.33, 12.4], [-1.83, 9.16, 12.4], [-1.83, 9.16, 14.99], [0.0, 7.33, 14.99], [-3.66, 7.33, 17.58], [-1.83, 9.16, 17.58], [-1.79, 9.18, 20.19], [-3.69, 7.35, 20.06], [-3.66, 7.45, 22.47], [-1.87, 9.17, 22.72], [-3.67, 3.66, 7.33], [-1.83, 12.82, 7.15], [-1.83, 12.82, 9.76], [-7.33, 3.66, 9.84], [-3.66, 10.99, 12.4], [-5.49, 1.83, 12.4], [-1.83, 12.82, 14.99], [0.0, 10.99, 14.99], [-3.66, 10.99, 17.58], [-1.83, 12.82, 17.58], [-1.79, 12.81, 20.26], [-3.66, 11.03, 20.17], [-3.68, 10.97, 22.69], [-1.83, 12.82, 22.99], [-7.33, 7.32, 7.33], [-9.16, 5.49, 7.15], [-9.16, 5.49, 9.76], [-0.0, 3.66, 9.84], [0.0, 0.0, 12.4], [-9.16, 5.49, 12.4], [-9.16, 5.49, 14.99], [-7.33, 3.66, 14.99], [0.0, 0.0, 17.58], [-9.16, 5.49, 17.58], [-9.16, 5.52, 20.23], [-10.93, 3.67, 20.13], [-10.95, 3.7, 22.59], [-9.13, 5.49, 23.06], [-7.33, 10.99, 7.33], [1.83, 5.49, 7.15], [-9.16, 9.16, 9.76], [-0.0, 7.32, 9.84], [0.0, 3.66, 12.4], [-9.16, 9.16, 12.4], [1.83, 5.49, 14.99], [-7.33, 7.33, 14.99], [0.0, 3.66, 17.58], [1.83, 5.49, 17.58], [1.81, 5.48, 20.24], [0.01, 3.67, 20.26], [-0.21, 3.79, 22.89], [-9.13, 9.14, 23.06], [3.66, 10.99, 7.33], [1.83, 9.15, 7.15], [1.83, 9.16, 9.76], [-0.0, 10.99, 9.84], [0.0, 7.33, 12.4], [1.83, 9.16, 12.4], [1.83, 9.16, 14.99], [-7.33, 10.99, 14.99], [0.0, 7.33, 17.58], [1.83, 9.16, 17.58], [1.85, 9.15, 20.17], [0.05, 7.32, 20.18], [0.01, 7.4, 22.76], [2.04, 9.05, 22.72], [-0.0, 3.66, 7.33], [-1.83, 1.83, 7.15], [-1.83, 1.83, 9.76], [-3.66, 3.66, 9.84], [0.0, 10.99, 12.4], [-1.83, 1.83, 12.4], [-1.83, 1.83, 14.99], [3.66, 10.99, 14.99], [0.0, 10.99, 17.58], [-1.83, 1.83, 17.58], [-1.84, 1.83, 20.21], [0.02, 10.98, 20.21], [0.09, 10.91, 22.92], [-1.81, 1.75, 22.73], [-5.38, 2.47, 46.65], [-8.13, 3.22, 45.83], [-2.47, 2.74, 45.88], [-3.41, 9.37, 44.98], [1.36, 10.79, 45.09], [-0.16, 0.49, 45.13], [-1.79, 11.79, 44.16], [-7.94, 12.28, 43.93], [-9.83, 3.75, 43.27], [-5.01, 12.79, 43.31], [-2.09, 8.8, 43.17], [-6.8, 4.21, 42.28], [-1.8, 1.03, 42.28], [-4.65, 2.01, 41.49], [1.71, 9.09, 41.22], [-1.22, 10.0, 40.5], [-6.24, 13.21, 40.45], [1.84, 10.54, 39.53], [-6.23, 10.2, 39.52], [-4.13, 11.0, 39.52], [1.65, 7.54, 38.64], [-6.14, 2.51, 38.64], [-2.7, 10.52, 37.76], [-1.47, 8.63, 37.74], [3.21, 10.07, 37.74], [0.32, 11.0, 36.82], [-5.6, 11.48, 36.77], [2.49, 8.8, 36.05], [-7.59, 3.04, 35.73], [-10.52, 3.94, 35.01], [-4.56, 3.49, 34.96], [-5.63, 9.97, 34.04], [-0.88, 11.47, 34.03], [-2.45, 1.28, 34.03], [-3.99, 12.47, 33.15], [1.04, 9.27, 33.15], [-1.01, 0.8, 32.27], [-7.11, 13.56, 32.25], [-4.26, 9.51, 32.25], [-8.99, 4.95, 31.33], [-3.92, 1.77, 31.28], [-6.81, 2.75, 30.57], [-0.48, 9.76, 30.33], [-3.35, 10.71, 29.51], [2.57, 10.17, 29.51], [-0.27, 11.26, 28.69], [-8.36, 10.82, 28.38], [-6.29, 11.72, 28.47], [-0.67, 8.33, 27.63], [-8.19, 3.21, 27.83], [-4.94, 11.27, 26.65], [-3.6, 9.47, 26.66], [1.09, 10.88, 26.91], [-1.82, 11.88, 25.96], [-8.03, 12.34, 25.79], [0.19, 9.8, 25.28], [-3.55, 7.96, 46.65], [-6.3, 8.71, 45.83], [-0.64, 8.23, 45.88], [-5.24, 3.88, 44.98], [-0.47, 5.29, 45.09], [1.67, 5.98, 45.13], [-3.62, 6.3, 44.16], [-9.77, 6.79, 43.93], [-8.0, 9.24, 43.27], [-6.84, 7.29, 43.31], [-3.93, 3.3, 43.17], [-4.96, 9.71, 42.28], [0.03, 6.53, 42.28], [-2.81, 7.51, 41.49], [-0.12, 3.6, 41.22], [-3.05, 4.5, 40.5], [-8.08, 7.71, 40.45], [0.01, 5.04, 39.53], [-8.06, 4.71, 39.52], [-5.97, 5.51, 39.52], [-0.18, 2.04, 38.64], [-4.31, 8.0, 38.64], [-4.53, 5.02, 37.76], [-3.31, 3.14, 37.74], [1.38, 4.58, 37.74], [-1.52, 5.51, 36.82], [-7.44, 5.99, 36.77], [0.66, 3.31, 36.05], [-5.76, 8.53, 35.73], [-8.69, 9.43, 35.01], [-2.73, 8.98, 34.96], [-7.46, 4.48, 34.04], [-2.71, 5.98, 34.03], [-0.62, 6.78, 34.03], [-5.82, 6.98, 33.15], [-0.79, 3.78, 33.15], [0.82, 6.29, 32.27], [-8.95, 8.07, 32.25], [-6.09, 4.01, 32.25], [-7.16, 10.44, 31.33], [-2.09, 7.26, 31.28], [-4.98, 8.25, 30.56], [-2.26, 4.35, 30.32], [-5.13, 5.19, 29.5], [0.79, 4.79, 29.46], [-2.09, 5.71, 28.53], [-10.13, 5.38, 28.46], [-8.04, 6.25, 28.56], [-2.16, 2.69, 27.84], [-6.27, 8.71, 27.77], [-6.71, 5.79, 26.75], [-5.52, 3.9, 26.73], [-0.74, 5.34, 26.7], [-3.61, 5.99, 25.75], [-9.55, 6.81, 25.87], [-1.41, 3.75, 25.3]], "largest_force_eV_per_A": 0.055}, "run_times": ["structure search with the learned potential PET-MAD and D3 (252 atoms): 274 s on 16 vCPUs (AMD EPYC).", "r²SCAN+rVV10 potentials and edges of a bulk crystal in our DFT code, 2 runs (2 to 14 atoms): 3 to 8 s each on 16 vCPUs (AMD EPYC).", "HSE06 band edges of a bulk crystal in our DFT code, 2 runs (2 to 14 atoms): 4 to 17 s each on 16 vCPUs (AMD EPYC).", "r²SCAN+rVV10 relaxation of a slab in our DFT code, 3 runs (112 to 252 atoms): 111 to 1,328 s each on 16 vCPUs (AMD EPYC).", "r²SCAN+rVV10 single point of a slab in our DFT code, 3 runs (112 to 252 atoms): 46 to 291 s each on 16 vCPUs (AMD EPYC, Intel Xeon)."]}